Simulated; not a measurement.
{"material": "R-3m MgAl₂Se₄(0001) on I-42d AgGaS₂(101)", "family": "junctions of semiconductors and insulators", "design": {"substrate": "AgGaS2", "film": "MgAl2Se4", "fit": 1}, "method": "One abrupt interface between two stoichiometric slabs in vacuum, at 0 K, with the film strained to the substrate. Indices are on the axes of each space group's standard setting. Each crystal was relaxed beforehand in r²SCAN+rVV10 in VASP. The learned potential PET-MAD ranked its faces and endings, and with D3 chose the arrangement, and but for magnetic metals and some other magnets set the film's thinning and inner displacements and each slab's far face, which DFT holds as they are. r²SCAN+rVV10 in our DFT code (PAW, 480 eV, dipole correction) relaxed up to 6 Å on each side of the interface, and the same atoms of each slab alone, for up to three pairs of endings. The values are those of the pair with the highest work of separation less the cost of its two cuts, which is the potential's less what the bare slabs gain in DFT. Band edges are those of the unstrained bulk crystals in HSE06, plus any spin–orbit shift from r²SCAN in VASP, lined up by the atoms' potentials in each slab's middle, and followed to the interface along any field there.", "check_against_measurements": {"summary": "The valence offsets were compared with published measurements on 103 pairs, whatever face was measured, and the conduction offsets on 40, many of them derived from measured gaps. They were 0.91 and 0.93 eV off (root mean square). Half of the valence offsets were within 0.38 eV, but 19 missed by over 1 eV, and the worst by 3.9 eV. Sorted afterwards, those with a face that is said to be made neutral by a partly filled plane, or with a warning of a field, did no better than predicting no change, and those with a gap of over 6 eV were about 1.2 eV off. The work and the dipole are unchecked. About a fifth of the library was added after this comparison: most of its magnets, ordered alloys and semimetals, every crystal of over 24 atoms, and those with Pr, Nd or a noble gas.", "properties": {"valence offset": {"bar": "missed, with a mean error in a change of 0.92 eV, against a bar of 0.35 and 1.76 for predicting no change", "least_change_taken_as_resolved": "0.95 eV"}, "conduction offset": {"bar": "missed, with a mean error in a change of 0.70 eV, against a bar of 0.35 and 1.42 for predicting no change", "least_change_taken_as_resolved": "0.95 eV"}}}, "known_limit": "Our DFT code often warns that a k-mesh, which is shifted off Γ, lacks the crystal's symmetry. For 107 bulk crystals with that warning, the HSE06 gaps were within 0.1 eV of VASP's. Its effect on the slabs is untested.", "warnings": ["Nothing tests how far the two crystals would react in time, or whether this interface could be grown. Other faces, endings or oxygen contents can give very different values."], "substrate": {"formula": "AgGaS2", "space_group": "I-42d", "lattice_lengths_A": [5.735, 5.735, 10.313], "face": "(101)", "cells_in_the_ending": 1, "outer_planes_before_relaxing": "Ag, S at 0.6 Å, Ag at 1.3 Å, S at 2.1 Å", "on_the_relaxed_bare_face": "each element's outermost atom lies at a depth of 0.0 Å for S, 0.4 Å for Ag and 2.0 Å for Ga", "hse06_gap_eV": 2.27, "r2scan_rvv10_gap_without_spin_orbit_coupling_eV": 1.56, "spin_orbit_coupling_included": true, "bare_ionisation_energy_eV": 6.22, "bare_electron_affinity_eV": 3.95}, "film": {"formula": "MgAl2Se4", "space_group": "R-3m", "lattice_lengths_A": [3.874, 3.874, 38.571], "face": "(0001)", "cells_in_the_ending": 1, "outer_planes_before_relaxing": "Se, Al at 1.1 Å", "on_the_relaxed_bare_face": "each element's outermost atom lies at a depth of 0.0 Å for Se, 1.1 Å for Al and 4.8 Å for Mg", "note": "The lattice lengths are the unstrained crystal's, and the bare levels the strained film's.", "hse06_gap_eV": 1.96, "r2scan_rvv10_gap_without_spin_orbit_coupling_eV": 1.75, "spin_orbit_coupling_included": true, "bare_ionisation_energy_eV": 5.35, "bare_electron_affinity_eV": 3.39}, "fit": "8 cells of MgAl₂Se₄(0001) on 3 of AgGaS₂(101), with [10-10] along [11-1], in 101.5 Å² and 232 atoms; the film is strained by +2.1% and −4.4% in the plane and +1.0% along its normal", "values": {"valence_offset_eV": 0.31, "conduction_offset_eV": -0.01, "work_of_separation_J_per_m2": 0.23, "shortest_distance_across_A": 2.89, "interface_dipole_eV": -0.56, "alignment": "between types I and II, as the two conduction edges are nearly level"}, "standard_errors": {}, "definitions": {"valence_offset_eV": "The film's valence edge less the substrate's.", "conduction_offset_eV": "The film's conduction edge less the substrate's.", "work_of_separation_J_per_m2": "The energy to part the interface into two relaxed slabs, with the film still strained.", "shortest_distance_across_A": "The shortest distance between an atom of the substrate and one of the film.", "interface_dipole_eV": "How far joining raises the film's levels against the substrate's, from where a common vacuum level puts them."}, "search": ["the learned potential PET-MAD, with D3's dispersion, relaxed 32 placings of 2 pairs of endings, and has a work of separation of 0.24 J/m² for this one", "AgGaS₂ ends, before relaxing and in one cell of its face, in Ag, S at 0.6 Å, Ag at 1.3 Å, S at 2.1 Å", "MgAl₂Se₄ ends, before relaxing and in one cell of its face, in Se, Al at 1.1 Å"], "other_endings": ["in the same DFT with AgGaS₂ ending in S, Ga at 0.4 Å, S at 1.1 Å, Ga at 1.7 Å, which ranks 0.05 J/m² behind: valence offset +1.13 eV, conduction offset +0.82 eV, dipole −0.10 eV and work of separation 0.19 J/m², with a bare ionisation energy of 6.58 eV for AgGaS₂ and Se–S nearest across (its joined cell's furthest atom, of Ga, moved 0.70 Å)"], "bonding": "shortest distance across 2.89 Å (Se–Ag, the film's atom first); contacts within 1.17 times their covalent radii and 0.7 Å of both atoms' shortest: Se–Ag 2.0 per nm² at 2.89–3.00 Å", "structure": {"cell_A": [[-2.867, 5.9, 0.0], [-14.337, -5.9, 0.0], [0.0, 0.0, 64.0]], "symbols": "S Ga S Ga S Ag S Ag S Ga S Ga S Ag S Ag S Ga S Ga S Ag S Ag S Ga S Ga S Ag S Ag S Ga S Ga S Ag S Ag S Ga S Ga S Ag S Ag S Ga S Ga S Ag S Ag S Ga S Ga S Ag S Ag S Ga S Ga S Ag S Ag S Ga S Ga S Ag S Ag S Ga S Ga S Ag S Ag S Ga S Ga S Ag S Ag S Ga S Ga S Ag S Ag S Ga S Ga S Ag S Ag S Ga S Ga S Ag S Ag Se Al Se Mg Se Al Se Se Al Se Mg Se Al Se Se Al Se Mg Se Al Se Se Al Se Mg Se Al Se Se Al Se Mg Se Al Se Se Al Se Mg Se Al Se Se Al Se Mg Se Al Se Se Al Se Mg Se Al Se Se Al Se Mg Se Al Se Se Al Se Mg Se Al Se Se Al Se Mg Se Al Se Se Al Se Mg Se Al Se Se Al Se Mg Se Al Se Se Al Se Mg Se Al Se Se Al Se Mg Se Al Se Se Al Se Mg Se Al Se", "substrate_atoms": 120, "positions_from_the_learned_potential_A": [[-7.09, 3.41, 7.41], [-3.21, -0.84, 8.42], [-9.88, 1.16, 8.2], [-8.6, 2.86, 8.97], [-4.18, 4.71, 9.53], [-5.61, 0.82, 10.24], [-7.41, 2.48, 10.91], [-5.74, 4.29, 11.51], [-10.04, 0.33, 12.36], [-8.6, 2.05, 12.8], [-4.08, 3.87, 13.42], [-5.73, -0.21, 14.05], [-7.17, 1.51, 14.49], [-5.73, 3.44, 15.3], [-4.52, -0.64, 15.93], [-8.6, 1.19, 16.56], [-4.3, 3.12, 17.37], [-5.73, -1.07, 17.81], [-6.95, 0.76, 18.43], [-5.73, 2.58, 19.06], [-4.3, -1.6, 19.5], [-8.6, 0.33, 20.31], [-10.25, 2.15, 20.94], [-5.73, -1.93, 21.57], [-7.17, 0.0, 22.38], [-5.73, 1.72, 22.82], [-6.95, 3.54, 23.45], [-2.87, -0.53, 24.07], [-10.04, 1.18, 24.51], [-8.6, 3.11, 25.33], [-4.52, 4.94, 25.95], [-5.71, 0.83, 26.58], [-7.15, 2.78, 27.37], [-5.72, 4.49, 27.83], [-9.79, 0.44, 28.42], [-8.54, 2.25, 29.11], [-4.19, 4.04, 29.5], [-11.71, 0.39, 29.95], [-7.77, 1.72, 31.12], [-5.89, 3.13, 30.9], [-15.69, -2.49, 7.41], [-14.68, -0.84, 8.42], [-4.15, 1.16, 8.2], [-2.86, 2.86, 8.97], [-12.78, -1.19, 9.53], [-14.21, -5.08, 10.24], [-1.68, 2.48, 10.91], [-14.34, -1.61, 11.51], [-4.3, 0.33, 12.36], [-2.87, 2.05, 12.8], [-12.69, -2.03, 13.42], [-2.87, 5.69, 14.05], [-1.43, 1.51, 14.49], [-14.34, -2.46, 15.3], [-15.99, -0.64, 15.93], [-2.87, 1.19, 16.56], [-12.9, -2.78, 17.37], [-2.87, 4.83, 17.81], [-1.22, 0.76, 18.43], [-14.34, -3.32, 19.06], [-15.77, -1.6, 19.5], [-2.87, 0.33, 20.31], [-4.52, 2.15, 20.94], [-2.87, 3.97, 21.57], [-1.43, 0.0, 22.38], [-14.34, -4.18, 22.82], [-15.55, -2.36, 23.45], [-14.34, -0.53, 24.07], [-4.3, 1.18, 24.51], [-2.87, 3.11, 25.33], [-13.12, -0.96, 25.95], [-14.32, -5.05, 26.6], [-1.44, 2.78, 27.4], [-14.33, -1.42, 27.84], [-4.06, 0.42, 28.46], [-2.79, 2.21, 29.16], [-12.83, -1.88, 29.52], [-6.02, 0.39, 29.97], [-1.99, 1.65, 31.16], [-14.42, -2.79, 31.07], [-9.95, -2.49, 7.41], [-8.94, -0.84, 8.42], [-12.75, -4.74, 8.2], [-11.46, -3.04, 8.97], [-7.05, -1.19, 9.53], [-11.34, 0.82, 10.24], [-10.28, -3.43, 10.91], [-8.61, -1.61, 11.51], [-15.77, 0.33, 12.36], [-11.47, -3.85, 12.8], [-6.95, -2.03, 13.42], [-11.47, -0.21, 14.05], [-12.9, 1.51, 14.49], [-8.6, -2.46, 15.3], [-10.25, -0.64, 15.93], [-11.47, -4.71, 16.56], [-7.17, -2.78, 17.37], [-11.47, -1.07, 17.81], [-12.69, 0.76, 18.43], [-8.6, -3.32, 19.06], [-10.04, -1.6, 19.5], [-14.34, 0.33, 20.31], [-13.12, -3.75, 20.94], [-11.47, -1.93, 21.57], [-12.9, 0.0, 22.38], [-11.47, 1.72, 22.82], [-9.82, -2.36, 23.45], [-8.6, -0.53, 24.07], [-12.9, -4.72, 24.51], [-11.47, -2.79, 25.33], [-7.39, -0.96, 25.95], [-11.48, 0.85, 26.57], [-10.03, -3.1, 27.37], [-8.6, -1.41, 27.83], [-15.5, 0.45, 28.45], [-11.36, -3.64, 29.14], [-7.1, -1.88, 29.49], [-0.22, 0.42, 29.97], [-10.51, -4.14, 31.11], [-8.43, -2.91, 31.24], [-15.37, -0.63, 56.59], [-2.38, 3.55, 55.52], [-2.54, 3.51, 53.24], [-15.52, -0.67, 51.79], [-14.51, -2.63, 50.34], [-3.48, 5.47, 48.06], [-15.58, -0.68, 46.99], [-14.5, -2.63, 43.62], [-15.5, -0.66, 42.54], [-15.57, -0.67, 40.26], [-3.45, 5.48, 38.81], [-2.45, 3.52, 37.34], [-2.65, 3.47, 35.06], [-3.61, 5.43, 33.97], [-11.79, 0.85, 56.59], [-13.13, -0.87, 55.52], [-13.3, -0.92, 53.24], [-11.93, 0.81, 51.79], [-10.93, -1.16, 50.34], [-14.23, 1.05, 48.06], [-11.99, 0.8, 46.99], [-10.92, -1.15, 43.62], [-11.91, 0.81, 42.54], [-11.99, 0.8, 40.26], [-14.2, 1.05, 38.81], [-13.19, -0.92, 37.38], [-13.34, -0.95, 35.11], [-14.39, 0.97, 34.06], [-12.14, -2.84, 56.59], [-13.49, -4.56, 55.52], [-13.65, -4.61, 53.24], [-12.29, -2.88, 51.79], [-14.15, 1.06, 50.34], [-14.59, -2.64, 48.06], [-12.35, -2.89, 46.99], [-14.14, 1.06, 43.62], [-12.27, -2.87, 42.54], [-12.35, -2.88, 40.26], [-14.56, -2.64, 38.81], [-13.57, -4.6, 37.37], [-13.73, -4.68, 35.1], [-14.69, -2.68, 34.04], [-8.2, 2.33, 56.59], [-9.55, 0.6, 55.52], [-9.71, 0.56, 53.24], [-8.35, 2.28, 51.79], [-7.34, 0.32, 50.34], [-10.64, 2.52, 48.06], [-8.41, 2.27, 46.99], [-7.33, 0.32, 43.62], [-8.33, 2.29, 42.54], [-8.4, 2.28, 40.26], [-10.62, 2.53, 38.81], [-9.63, 0.57, 37.34], [-9.77, 0.47, 35.06], [-10.77, 2.48, 34.01], [-8.56, -1.36, 56.59], [-9.91, -3.09, 55.52], [-10.07, -3.13, 53.24], [-8.71, -1.41, 51.79], [-10.57, 2.53, 50.34], [-11.0, -1.16, 48.06], [-8.77, -1.41, 46.99], [-10.56, 2.54, 43.62], [-8.69, -1.4, 42.54], [-8.76, -1.41, 40.26], [-10.98, -1.16, 38.81], [-9.97, -3.12, 37.34], [-10.18, -3.18, 35.07], [-11.14, -1.22, 33.96], [-4.62, 3.8, 56.59], [-5.96, 2.08, 55.52], [-6.13, 2.03, 53.24], [-4.77, 3.76, 51.79], [-3.76, 1.79, 50.34], [-7.06, 4.0, 48.06], [-4.83, 3.75, 46.99], [-3.75, 1.8, 43.62], [-4.74, 3.76, 42.54], [-4.82, 3.75, 40.26], [-7.04, 4.0, 38.81], [-6.04, 2.04, 37.37], [-6.2, 1.98, 35.09], [-7.17, 3.96, 34.01], [-4.98, 0.11, 56.59], [-6.32, -1.61, 55.52], [-6.49, -1.66, 53.24], [-5.12, 0.07, 51.79], [-6.98, 4.01, 50.34], [-7.42, 0.31, 48.06], [-5.19, 0.06, 46.99], [-6.98, 4.01, 43.62], [-5.1, 0.08, 42.54], [-5.18, 0.07, 40.26], [-7.39, 0.31, 38.81], [-6.39, -1.66, 37.37], [-6.53, -1.7, 35.09], [-7.53, 0.24, 34.03], [-1.39, 1.59, 56.59], [-2.74, -0.14, 55.52], [-2.9, -0.18, 53.24], [-1.54, 1.54, 51.79], [-3.4, 5.48, 50.34], [-3.83, 1.79, 48.06], [-1.6, 1.54, 46.99], [-3.39, 5.49, 43.62], [-1.52, 1.55, 42.54], [-1.59, 1.54, 40.26], [-3.81, 1.79, 38.81], [-2.81, -0.17, 37.35], [-2.97, -0.21, 35.07], [-4.0, 1.74, 34.0]], "relaxed_positions_A": [[-7.09, 3.41, 7.41], [-3.21, -0.84, 8.42], [-9.88, 1.16, 8.2], [-8.6, 2.86, 8.97], [-4.18, 4.71, 9.53], [-5.61, 0.82, 10.24], [-7.41, 2.48, 10.91], [-5.74, 4.29, 11.51], [-10.04, 0.33, 12.36], [-8.6, 2.05, 12.8], [-4.08, 3.87, 13.42], [-5.73, -0.21, 14.05], [-7.17, 1.51, 14.49], [-5.73, 3.44, 15.3], [-4.52, -0.64, 15.93], [-8.6, 1.19, 16.56], [-4.3, 3.12, 17.37], [-5.73, -1.07, 17.81], [-6.95, 0.76, 18.43], [-5.73, 2.58, 19.06], [-4.3, -1.6, 19.5], [-8.6, 0.33, 20.31], [-10.25, 2.15, 20.94], [-5.73, -1.93, 21.57], [-7.17, 0.0, 22.38], [-5.73, 1.72, 22.82], [-6.95, 3.54, 23.45], [-2.87, -0.53, 24.07], [-10.04, 1.18, 24.51], [-8.6, 3.11, 25.33], [-4.52, 4.94, 25.95], [-5.71, 0.83, 26.59], [-7.15, 2.79, 27.37], [-5.72, 4.49, 27.84], [-9.79, 0.45, 28.41], [-8.54, 2.25, 29.1], [-4.19, 4.04, 29.5], [-11.69, 0.37, 29.96], [-7.77, 1.71, 31.11], [-5.86, 3.1, 30.9], [-15.69, -2.49, 7.41], [-14.68, -0.84, 8.42], [-4.15, 1.16, 8.2], [-2.86, 2.86, 8.97], [-12.78, -1.19, 9.53], [-14.21, -5.08, 10.24], [-1.68, 2.48, 10.91], [-14.34, -1.61, 11.51], [-4.3, 0.33, 12.36], [-2.87, 2.05, 12.8], [-12.69, -2.03, 13.42], [-2.87, 5.69, 14.05], [-1.43, 1.51, 14.49], [-14.34, -2.46, 15.3], [-15.99, -0.64, 15.93], [-2.87, 1.19, 16.56], [-12.9, -2.78, 17.37], [-2.87, 4.83, 17.81], [-1.22, 0.76, 18.43], [-14.34, -3.32, 19.06], [-15.77, -1.6, 19.5], [-2.87, 0.33, 20.31], [-4.52, 2.15, 20.94], [-2.87, 3.97, 21.57], [-1.43, 0.0, 22.38], [-14.34, -4.18, 22.82], [-15.55, -2.36, 23.45], [-14.34, -0.53, 24.07], [-4.3, 1.18, 24.51], [-2.87, 3.11, 25.33], [-13.12, -0.96, 25.95], [-14.32, -5.05, 26.6], [-1.43, 2.79, 27.4], [-14.33, -1.41, 27.84], [-4.06, 0.42, 28.46], [-2.79, 2.22, 29.16], [-12.83, -1.88, 29.51], [-5.99, 0.37, 29.99], [-1.98, 1.65, 31.14], [-14.4, -2.81, 31.07], [-9.95, -2.49, 7.41], [-8.94, -0.84, 8.42], [-12.75, -4.74, 8.2], [-11.46, -3.04, 8.97], [-7.05, -1.19, 9.53], [-11.34, 0.82, 10.24], [-10.28, -3.43, 10.91], [-8.61, -1.61, 11.51], [-15.77, 0.33, 12.36], [-11.47, -3.85, 12.8], [-6.95, -2.03, 13.42], [-11.47, -0.21, 14.05], [-12.9, 1.51, 14.49], [-8.6, -2.46, 15.3], [-10.25, -0.64, 15.93], [-11.47, -4.71, 16.56], [-7.17, -2.78, 17.37], [-11.47, -1.07, 17.81], [-12.69, 0.76, 18.43], [-8.6, -3.32, 19.06], [-10.04, -1.6, 19.5], [-14.34, 0.33, 20.31], [-13.12, -3.75, 20.94], [-11.47, -1.93, 21.57], [-12.9, 0.0, 22.38], [-11.47, 1.72, 22.82], [-9.82, -2.36, 23.45], [-8.6, -0.53, 24.07], [-12.9, -4.72, 24.51], [-11.47, -2.79, 25.33], [-7.39, -0.96, 25.95], [-11.48, 0.85, 26.57], [-10.03, -3.1, 27.37], [-8.6, -1.4, 27.83], [-15.5, 0.45, 28.45], [-11.36, -3.64, 29.13], [-7.1, -1.88, 29.5], [-0.19, 0.4, 29.99], [-10.52, -4.16, 31.1], [-8.45, -2.93, 31.22], [-15.39, -0.64, 56.61], [-2.4, 3.54, 55.54], [-2.56, 3.49, 53.26], [-15.53, -0.68, 51.81], [-14.52, -2.65, 50.36], [-3.49, 5.46, 48.08], [-15.59, -0.69, 47.01], [-14.52, -2.64, 43.64], [-15.51, -0.68, 42.56], [-15.59, -0.69, 40.28], [-3.47, 5.46, 38.83], [-2.46, 3.5, 37.35], [-2.64, 3.47, 35.07], [-3.61, 5.44, 33.99], [-11.8, 0.83, 56.61], [-13.15, -0.89, 55.54], [-13.31, -0.93, 53.26], [-11.95, 0.79, 51.81], [-10.94, -1.17, 50.36], [-14.24, 1.03, 48.08], [-12.01, 0.78, 47.01], [-10.93, -1.17, 43.64], [-11.93, 0.8, 42.56], [-12.0, 0.79, 40.28], [-14.22, 1.04, 38.83], [-13.2, -0.93, 37.4], [-13.34, -0.96, 35.13], [-14.39, 0.97, 34.09], [-12.16, -2.85, 56.61], [-13.51, -4.58, 55.54], [-13.67, -4.62, 53.26], [-12.31, -2.9, 51.81], [-14.17, 1.04, 50.36], [-14.6, -2.65, 48.08], [-12.37, -2.9, 47.01], [-14.16, 1.05, 43.64], [-12.28, -2.89, 42.56], [-12.36, -2.9, 40.28], [-14.58, -2.65, 38.83], [-13.58, -4.61, 37.4], [-13.73, -4.67, 35.12], [-14.68, -2.68, 34.05], [-8.22, 2.31, 56.61], [-9.56, 0.59, 55.54], [-9.73, 0.54, 53.26], [-8.37, 2.27, 51.81], [-7.36, 0.3, 50.36], [-10.66, 2.51, 48.08], [-8.43, 2.26, 47.01], [-7.35, 0.31, 43.64], [-8.34, 2.27, 42.56], [-8.42, 2.26, 40.28], [-10.64, 2.51, 38.83], [-9.64, 0.55, 37.36], [-9.77, 0.49, 35.08], [-10.77, 2.49, 34.02], [-8.58, -1.38, 56.61], [-9.92, -3.1, 55.54], [-10.09, -3.15, 53.26], [-8.72, -1.42, 51.81], [-10.58, 2.52, 50.36], [-11.02, -1.18, 48.08], [-8.78, -1.43, 47.01], [-10.58, 2.52, 43.64], [-8.7, -1.42, 42.56], [-8.78, -1.43, 40.28], [-10.99, -1.18, 38.83], [-9.98, -3.13, 37.36], [-10.16, -3.17, 35.08], [-11.14, -1.21, 33.98], [-4.63, 3.78, 56.61], [-5.98, 2.06, 55.54], [-6.14, 2.02, 53.26], [-4.78, 3.74, 51.81], [-3.77, 1.78, 50.36], [-7.08, 3.98, 48.08], [-4.84, 3.73, 47.01], [-3.77, 1.78, 43.64], [-4.76, 3.75, 42.56], [-4.83, 3.74, 40.28], [-7.05, 3.99, 38.83], [-6.05, 2.03, 37.39], [-6.2, 1.99, 35.11], [-7.18, 3.96, 34.02], [-4.99, 0.1, 56.61], [-6.34, -1.63, 55.54], [-6.5, -1.67, 53.26], [-5.14, 0.05, 51.81], [-7.0, 3.99, 50.36], [-7.43, 0.3, 48.08], [-5.2, 0.05, 47.01], [-6.99, 4.0, 43.64], [-5.12, 0.06, 42.56], [-5.19, 0.05, 40.28], [-7.41, 0.3, 38.83], [-6.4, -1.67, 37.39], [-6.53, -1.7, 35.12], [-7.53, 0.24, 34.06], [-1.41, 1.57, 56.61], [-2.75, -0.15, 55.54], [-2.92, -0.2, 53.26], [-1.56, 1.53, 51.81], [-3.41, 5.47, 50.36], [-3.85, 1.77, 48.08], [-1.62, 1.52, 47.01], [-3.41, 5.47, 43.64], [-1.53, 1.53, 42.56], [-1.61, 1.52, 40.28], [-3.83, 1.77, 38.83], [-2.82, -0.18, 37.36], [-2.97, -0.21, 35.08], [-4.0, 1.75, 34.01]], "largest_force_eV_per_A": 0.019}, "run_times": ["structure search with the learned potential PET-MAD and D3 (232 atoms): 477 s on 16 vCPUs (AMD EPYC).", "r²SCAN+rVV10 potentials and edges of a bulk crystal in our DFT code, 2 runs (7 to 8 atoms): 6 to 10 s each on 16 vCPUs (AMD EPYC).", "HSE06 band edges of a bulk crystal in our DFT code, 2 runs (7 to 8 atoms): 10 to 11 s each on 16 vCPUs (AMD EPYC).", "r²SCAN+rVV10 relaxation of a slab in our DFT code, 5 runs (112 to 232 atoms): 174 to 1,393 s each on 16 vCPUs (AMD EPYC, Intel Xeon).", "r²SCAN+rVV10 single point of a slab in our DFT code, 5 runs (112 to 232 atoms): 118 to 553 s each on 16 vCPUs (AMD EPYC, Intel Xeon)."]}